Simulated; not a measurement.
{"formula": "VSeI", "space_group": "I-4m2", "property": "Bader charges", "method": {"name": "r²SCAN+rVV10, with Bader's analysis of the density", "program": "our DFT code", "known_error": "In our tests on over 100 crystals, our DFT code's and VASP's mean charges of an element differed by 0.01 e in the median, and by about 0.3 e at most, in perchlorates, where our DFT code's match a calculation with all the electrons."}, "notes": ["A Bader charge is not an oxidation state: in a salt it's usually smaller, and in an alloy it also counts how the atoms share the space.", "Our own script averages the atoms' charges, and gives any maximum of the density on a bond between two like atoms of a non-metal or metalloid to those atoms.", "The values leave out spin–orbit coupling.", "The remaining notes are on the crystal's structure and ground state.", "Without a U, the gap in r²SCAN+rVV10 of a compound with moments on an open d shell can be several times too narrow.", "r²SCAN+rVV10 can choose the wrong magnetic order, or give one to a crystal that really has none."], "caution": "The crystal's structure or ground state is in some doubt; see the notes after the results.", "values": {"mean_charges_e": {"V": 1.34, "Se": -0.84, "I": -0.5}, "mean_basin_volumes_Å3": {"V": 11.1, "Se": 30.6, "I": 36.3}}, "structure": {"cell": {"a": 7.707, "c": 10.508}, "sites": [["V", "8i", 0.2238, 0, 0.0978], ["Se", "8i", 0.2334, 0, 0.8688], ["I", "8i", 0.2563, 0, 0.3765]], "relaxed_in": "r²SCAN+rVV10", "starting_structure": "a guess, made by putting other elements into another crystal's structure, and relaxing or resizing it with learned potentials"}, "ground_state": {"method": "r²SCAN+rVV10", "program": "our DFT code", "energy_above_hull_meV_per_atom": 16, "magnetic_order": "antiferromagnetic", "kind_of_order_is_decided_in_this_method": false}, "notes_on_the_results": {"notes": ["The remaining notes are on the crystal's structure and ground state.", "The crystal's relaxation began in space group F-43m with 12 atoms in the primitive cell, and didn't keep that symmetry.", "The magnetic order is undecided, since the states that were compared may fill their orbitals differently.", "Against the structure on which the magnetic orders were first compared, the lowest one's relaxation strains the crystal by up to 2.1% and shifts atoms by up to 0.13 Å."]}, "run_times": {"this_property": ["Our DFT code, r²SCAN+rVV10 single point with Bader charges (24 atoms, 64 k-points, spin-polarised): 77 s on 16 vCPUs (Intel Xeon)."]}}